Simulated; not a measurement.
{"property": "local vibrational modes of a defect", "host": "wurtzite GaN", "formula": "GaN", "defect": "F on a site of N paired with Sn on a site of Ga", "symbol": "F_N–Sn_Ga", "charge": "+1", "space_group_of_the_host": "P6_3mc", "series": ["Local modes of F on a site of N paired with another defect, in wurtzite GaN", "Local modes of F_N–Sn_Ga in wurtzite GaN, by charge", "Local modes of F_N–Sn_Ga(+1) across hosts"], "method": "Every value is calculated by DFT, and not measured, in the plane-wave PAW program VASP 6.6.1, and is in the meta-GGA r²SCAN unless it's under another method's name. The cell has 72 sites, on the lattice of r²SCAN in our DFT code, with one mean-value k-point, a cutoff of 500 eV and the PAW files F_GW_new, Ga_d_GW, N_GW_new and Sn_d. Its charge has a uniform background, and its forces no correction for that. Each run began with a rough one in PBEsol, from neutral atoms, whose mismatch in charge can set off a BRMIX warning there. The form and spin that it starts from were the lowest at this charge in HSE06, in a search of many sites, shapes and spins in our DFT code, on an earlier build, in which this charge is stable for some Fermi levels. That leaves out states whose carrier spreads into the host's bands. Such a search misses a lower form in about 4% of cases. r²SCAN relaxed that start, and moved the light atom (F#1) by ±0.02 Å along three axes. The other force constants began as the perfect supercell's in r²SCAN, with guessed springs for new bonds. Those that a local mode needs were then calculated, by further moves along it, until at least 95% of it lay along calculated moves. That analysis is by our own code. To compare methods, the screened hybrid HSE06 and the GGAs PBEsol and RPBE were each set to relax the defect in that cell, and to move one light atom there along its stiffest axis. All keep that one lattice. Each method's own would change its values. There is no dispersion term, spin–orbit coupling, temperature or zero-point expansion of the lattice.", "lab_check": "For modes of heavier atoms, r²SCAN passed a check against 45 measured lines in semiconductors, with none in an oxide. It found no mode for one. Its harmonic values of the rest were 2.0% off on average and 9% at worst, and its changes between defects in one host were 8% off, with the right sign in 269 of the 270 that were over 3%. HSE06 was about 2% off, and PBEsol and RPBE 3 to 4% too low. Over both H and heavier atoms, 45 isotope shifts were 4.6% off. Most of the measured lines were read in abstracts, reviews and tables, and no mode in a gap of the host's bands was among them.", "known_error": "In 95 defects in oxides, nitrides and other crystals with wide gaps, a cell of about twice this size changed local modes by 0.5% on average and 2.6% at most, but for one that relaxed otherwise. A 2×2×2 k-mesh changed those of about 120 defects by 0.2% on average and 3% at most. Harder PAW files at 950 eV changed 115 defects' modes by 0.5% on average and 7% at most. Moving every atom changed three defects' by at most 0.2%. A mode near a band's edge can count as local in one cell and not in another, and one can be missed if it's weakly localised, above all in a gap, or if it lies mostly on a displaced neighbour. Under 1,000 cm⁻¹ HSE06's values, which come from its forces, are now and then rough. ", "definitions": "A local mode here lies outside the perfect crystal's phonon bands (over 1% above their top, or in a gap and 2.5% clear of them), and has at least 30% of its kinetic energy on the light atoms and their neighbours. The defect's other atoms may have modes of their own, which are given apart, and only where they were calculated and lie over 2% above the bands. The point group is that of the atoms within about 3 Å of the defect, to 0.05 Å. Modes that it makes degenerate are given as one, at their mean, since the cell's shape and its k-points can split them, and can lower the point group too. Wavenumbers are harmonic unless they're called anharmonic, and are for each element's commonest isotope. Whether a mode shows in infrared absorption or Raman scattering isn't calculated. A light atom's force constants and own wavenumbers are with every other atom held, along its three principal axes, and aren't lines of a spectrum. Its quartiles are those of the wavenumbers among which its kinetic energy along that axis is shared once all atoms move. Inside the host's bands these are rough, since they rest mostly on the perfect crystal's force constants, and are no sharp lines. A small v is a vacancy.", "structure_in_r²SCAN": {"shape": "One F lies between the sites, with 3 Ga at 2.00 to 2.09 Å and 2 N at 2.54 to 2.56 Å. One Sn lies on a 4-fold site of Ga, with 3 N at 2.12 Å. A 4-fold site of N is empty, 1.02 Å from the F and 1.74 Å from the Sn. Those two atoms are 2.75 Å apart.", "point_group": "C1, but within 0.15 Å of Cs", "atoms_Å": {"F#1": "0.000 0.000 0.000", "Ga#2": "0.034 -0.876 -1.800", "Ga#3": "-1.707 0.129 1.140", "Ga#4": "1.755 0.083 1.141", "Sn#5": "0.063 -2.540 1.066"}, "largest_force_left_eV/Å": 0.01}, "electrons_in_r²SCAN": {"net_spin_μB": 0, "least_gap_within_one_spin_at_the_k_point_eV": 2.79, "energies_of_other_net_spins_above_it_unrelaxed_eV": {"2 μB": 2.62}}, "top_of_the_host's_phonon_bands_in_r²SCAN": "742 cm⁻¹, from the force constants of a perfect cell of 156 sites. Those lack the long-range field of the longest longitudinal optical waves, which may lie higher, or in a gap. Without that field a gap among the optical bands can also close, and a mode in it then isn't listed.", "local_modes": "In r²SCAN none was found about F#1, whose motion is shared among the host's own modes, or only weakly localised.", "light_atoms_in_r²SCAN": [{"atom": "F#1", "neighbours_Å": {"Ga#2": 2.002, "Ga#3": 2.057, "Ga#4": 2.095}, "principal_axes": [{"axis": "-0.27 0.66 0.70", "force_constant_eV/Å²": 8.04, "own_wavenumber_cm⁻¹": 339, "quartiles_cm⁻¹": [320, 330, 350]}, {"axis": "0.92 -0.03 0.39", "force_constant_eV/Å²": 6.41, "own_wavenumber_cm⁻¹": 303, "quartiles_cm⁻¹": [260, 300, 310]}, {"axis": "-0.28 -0.75 0.60", "force_constant_eV/Å²": 5.91, "own_wavenumber_cm⁻¹": 291, "quartiles_cm⁻¹": [270, 290, 300]}]}], "own_wavenumber_of_F#1_along_its_stiffest_axis": {"by_method_cm⁻¹": {"r²SCAN": 339, "HSE06": 327, "PBEsol": 322, "RPBE": 339}, "methods'_range_as_%_of_their_mean": 5.1}, "bonds_by_method_Å": {"mean from F#1 to Ga#2 and Ga#3": {"r²SCAN": 2.03, "HSE06": 2.034, "PBEsol": 2.039, "RPBE": 2.045}}, "host_crystal": {"primitive_cell_Å": ["3.1839 0.0000 0.0000", "-1.5920 2.7574 0.0000", "0.0000 0.0000 5.1846"], "supercell_matrices": {"72 sites": [[-2, 1, 1], [2, -1, 1], [3, 3, 1]]}}, "run_times": ["r²SCAN relaxation, force constants and local modes, in VASP, in the small cell (72 atoms): 2,898 s on 16 vCPUs (AMD EPYC).", "HSE06 relaxation and displacements, in VASP, in the small cell (72 atoms): 1,753 s on 32 vCPUs (AMD EPYC).", "PBEsol relaxation and displacements, in VASP, in the small cell (72 atoms): 266 s on 16 vCPUs (Intel Xeon).", "RPBE relaxation and displacements, in VASP, in the small cell (72 atoms): 321 s on 16 vCPUs (Intel Xeon).", "r²SCAN single point at another spin, in VASP, in the small cell (72 atoms): 285 s on 16 vCPUs (AMD EPYC)."]}